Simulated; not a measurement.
{"property": "how strain changes a point defect's energies", "host": "zinc-blende BN", "formula": "BN", "defect": "Si on a site of B paired with a vacancy of B", "symbol": "Si_B–v_B", "method": "Plane-wave PAW DFT, in a supercell of 256 sites with one k-point away from Γ, Gaussian smearing of 0.01 eV and no symmetry, at 0 K and without vibrations, dispersion or spin–orbit coupling. Each charge starts from its own lowest site, structure and spin, which a search of many sites, rebonded shapes and random moves had found in r²SCAN and HSE06, without strain and with an older build. HSE06 relaxed the atoms to 0.005 eV/Å without strain, and to 0.01 at each strain of the series. DD-r²SCAN and r²SCAN each moved the atoms again, without strain. Each method has its own lattice and elastic constants, and its cutoff's middle is 510 eV in HSE06, 570 eV in DD-r²SCAN and 570 eV in r²SCAN. DD-r²SCAN is a dielectric-dependent global hybrid on r²SCAN, whose 22.4% of exact exchange is the inverse of r²SCAN's optical permittivity. G₀W₀ gives only the slope of the host's gap, on r²SCAN's orbitals and lattice and among 6×6×6 k-points. Each relaxed cell was searched for lower electronic states, with an open shell's net spin held. A strained one starts from the unstrained structure and magnetic order, so another form may come lower under strain. Dipoles come from the stress less the perfect supercell's, averaged over the defect's own symmetry. Charged formation energies have Kumagai and Oba's correction, with r²SCAN's static permittivity and its slope in the strain. Their dipoles take the band edge's own slope, in place of the program's estimated offset.", "known_error": "Against measurements, and as a share of their mean size, HSE06 missed the volumes of 12 dopants in Si, Ge, GaAs and diamond by 20% on average, the pressure shifts of 16 levels in Si, Ge, GaAs and InP by 19%, and the traceless dipoles of 6 defects in Si and diamond by 26%, with every clear sign right. Most of those levels' shifts are largely the band's own. No other host was checked, and so no oxide or nitride.", "definitions": "Strain and stress are positive in tension. The conventional cell's a lies along x and its b in the plane of x and y, and tensors are listed as xx, yy, zz, yz, xz and xy. The elastic dipole is minus the formation energy's slope in the strain, with the atoms' chemical potentials fixed. The relaxation volume is that energy's slope in the pressure, where 1 Å³ is 6.24 meV/GPa. It's the crystal's change of volume at a fixed number of sites. An atom's listed neighbours are only its nearest, and may leave out bonds that are over about a tenth longer. So these volumes and the series leave out the new site that a vacancy's atom may take elsewhere, which its formation volume and enthalpy would include. A charged defect's values depend on where its electrons go, and have the Fermi level tied to the valence band's top unless they name the conduction band. Where a strain splits either edge, dipoles and slopes take its mean, while the series takes the highest valence state and the lowest conduction one. Under biaxial strain the crystal is a film on the named plane with a free face, and under uniaxial stress a bar along the named direction with free sides, both by linear elasticity. Planes or directions that are alike in HSE06 are listed apart where another method tells them apart. They may be alike only by chance. Otherwise that method's state has less symmetry, or a slight distortion was averaged away in HSE06, and then which of them is singled out is arbitrary. Slopes are for the printed orientation under each equivalent plane or direction. The series takes at each sign the one that lowers the energy most, as if the defect could turn. Each charge is oriented and turned by itself, so the difference of two charges' printed slopes needn't be a level's.", "notes": ["By the search it can also take the charge +1, at which it wasn't strained."], "host_crystal": {"space_group": "F-43m", "a_b_c_Å": {"HSE06": [3.596, 3.596, 3.596], "DD-r²SCAN": [3.592, 3.592, 3.592], "r²SCAN": [3.61, 3.61, 3.61]}, "volume_per_atom_Å3": {"HSE06": 5.81, "DD-r²SCAN": 5.79, "r²SCAN": 5.88}, "bulk_modulus_GPa": {"HSE06": 404, "DD-r²SCAN": 411, "r²SCAN": 390}, "elastic_constants_in_HSE06_GPa": {"C11": 841, "C12": 186, "C44": 482}, "band_gap_eV": {"HSE06": 5.8, "DD-r²SCAN": 6.7, "r²SCAN": 5.0}, "gap_under_pressure_meV_per_GPa": {"HSE06": 3.3, "DD-r²SCAN": 3.8, "r²SCAN": 3.3, "G₀W₀": 5.0}, "dipole_to_add_per_unit_charge_for_the_conduction_band_in_HSE06_eV": [1.3, 1.3, 1.3, 0.0, 0.0, 0.0]}, "states": [{"charge": 0, "net_spin_μB": 2, "structure_in_HSE06": {"point_group_within_0.04_Å": "m", "in_words": "One Si has 4 N at 1.62 to 1.72 Å, and lies on a site of B, which in the perfect crystal has 4 neighbours at a mean 1.56 Å. A site of B, which in the perfect crystal has 4 neighbours at a mean 1.56 Å, is empty, with 4 N at 1.62 to 1.72 Å from its middle. The largest moments, in μB, are 0.59 on N, 0.40 on N and 0.40 on N.", "nearest_atoms_Å": ["Si 0.02 0.87 -0.87", "N 1.06 -0.01 0.01", "N -0.98 -0.04 -1.89", "N -1.01 -1.84 -0.09", "N -0.98 1.89 0.04", "N -1.01 0.09 1.84", "N 0.94 1.89 -1.89", "N 0.98 -1.86 1.86"]}, "Bader_charges_and_volumes_in_HSE06": "Si +3.19 e and 2.7 Å³; the perfect host's B +2.24 e and 1.5 Å³; the perfect host's N -2.24 e and 10.1 Å³", "elastic_dipole_eV": {"HSE06": [24.4, 16.8, 16.8, 0.4, -1.2, 1.2], "DD-r²SCAN": [24.7, 16.3, 18.2, 1.3, -2.1, -0.5], "r²SCAN": [23.9, 16.4, 16.4, 0.8, -1.0, 1.0]}, "relaxation_volume_Å3": {"HSE06": 7.7, "DD-r²SCAN": 7.7, "r²SCAN": 7.7}, "slopes_of_the_formation_energy": {"meV_per_%_of_biaxial_strain": {"(0 0 1), (0 1 0)": {"HSE06": -338, "DD-r²SCAN": -346, "r²SCAN": -333}, "(1 0 0)": {"HSE06": -227, "DD-r²SCAN": -239, "r²SCAN": -226}}, "meV_per_%_of_strain_under_uniaxial_stress": {"[1 1 0]": {"HSE06": -182, "DD-r²SCAN": -163, "r²SCAN": -178}, "[1 -1 0], [1 0 1]": {"HSE06": -159, "DD-r²SCAN": -166, "r²SCAN": -158}, "[1 0 -1]": {"HSE06": -182, "DD-r²SCAN": -203, "r²SCAN": -178}, "[0 1 1]": {"HSE06": -118, "DD-r²SCAN": -133, "r²SCAN": -121}, "[0 1 -1]": {"HSE06": -111, "DD-r²SCAN": -108, "r²SCAN": -106}}}}, {"charge": -1, "net_spin_μB": 1, "structure_in_HSE06": {"point_group_within_0.04_Å": "m", "in_words": "One Si has 4 N at 1.62 to 1.74 Å, and lies on a site of B, which in the perfect crystal has 4 neighbours at a mean 1.56 Å. A site of B, which in the perfect crystal has 4 neighbours at a mean 1.56 Å, is empty, with 4 N at 1.63 to 1.73 Å from its middle. The largest moments, in μB, are 0.61 on N.", "nearest_atoms_Å": ["Si -0.01 -0.86 -0.86", "N -1.08 0.00 0.00", "N 0.98 1.84 -0.12", "N 0.98 -0.12 1.84", "N 0.98 -1.90 0.04", "N 0.98 0.03 -1.90", "N -1.00 1.85 1.85", "N -0.94 -1.89 -1.89"]}, "Bader_charges_and_volumes_in_HSE06": "Si +3.19 e and 2.8 Å³", "elastic_dipole_eV": {"HSE06": [23.8, 18.8, 18.8, -6.0, 0.7, 0.7], "DD-r²SCAN": [24.3, 19.1, 19.1, -6.2, 0.8, 0.8], "r²SCAN": [22.7, 18.5, 18.5, -5.5, 0.9, 0.9]}, "relaxation_volume_Å3": {"HSE06": 8.1, "DD-r²SCAN": 8.1, "r²SCAN": 8.2}, "relaxation_volume_with_the_Fermi_level_at_the_conduction_band_Å3": {"HSE06": 7.6, "DD-r²SCAN": 7.5, "r²SCAN": 7.6}, "slopes_of_the_formation_energy": {"meV_per_%_of_biaxial_strain": {"(0 0 1), (0 1 0)": {"HSE06": -343, "DD-r²SCAN": -351, "r²SCAN": -334}, "(1 0 0)": {"HSE06": -271, "DD-r²SCAN": -276, "r²SCAN": -275}}, "meV_per_%_of_strain_under_uniaxial_stress": {"[1 1 0], [1 0 1]": {"HSE06": -181, "DD-r²SCAN": -185, "r²SCAN": -177}, "[1 -1 0], [1 0 -1]": {"HSE06": -166, "DD-r²SCAN": -169, "r²SCAN": -159}, "[0 1 1]": {"HSE06": -77, "DD-r²SCAN": -78, "r²SCAN": -84}, "[0 1 -1]": {"HSE06": -197, "DD-r²SCAN": -201, "r²SCAN": -193}}}}, {"charge": -2, "net_spin_μB": 0, "structure_in_HSE06": {"point_group_within_0.04_Å": "m", "in_words": "One Si has 4 N at 1.60 to 1.74 Å, and lies on a site of B, which in the perfect crystal has 4 neighbours at a mean 1.56 Å. A site of B, which in the perfect crystal has 4 neighbours at a mean 1.56 Å, is empty, with 4 N at 1.66 to 1.70 Å from its middle.", "nearest_atoms_Å": ["Si 0.86 0.86 -0.01", "N 0.02 0.02 -1.09", "N -1.84 -1.84 -0.98", "N 1.91 -0.03 0.98", "N -0.03 1.91 0.98", "N -1.83 0.13 0.99", "N 0.13 -1.83 0.99", "N 1.90 1.90 -0.94"]}, "Bader_charges_and_volumes_in_HSE06": "Si +3.20 e and 2.7 Å³", "elastic_dipole_eV": {"HSE06": [21.2, 21.2, 26.4, 2.2, 2.2, -3.1], "DD-r²SCAN": [21.5, 21.5, 26.8, 2.2, 2.2, -3.0], "r²SCAN": [20.7, 20.7, 25.7, 2.1, 2.1, -2.9]}, "relaxation_volume_Å3": {"HSE06": 9.1, "DD-r²SCAN": 9.1, "r²SCAN": 9.2}, "relaxation_volume_with_the_Fermi_level_at_the_conduction_band_Å3": {"HSE06": 8.0, "DD-r²SCAN": 7.9, "r²SCAN": 8.1}, "slopes_of_the_formation_energy": {"meV_per_%_of_biaxial_strain": {"(0 0 1)": {"HSE06": -307, "DD-r²SCAN": -315, "r²SCAN": -305}, "(0 1 0), (1 0 0)": {"HSE06": -382, "DD-r²SCAN": -390, "r²SCAN": -377}}, "meV_per_%_of_strain_under_uniaxial_stress": {"[1 1 0]": {"HSE06": -125, "DD-r²SCAN": -129, "r²SCAN": -125}, "[1 -1 0]": {"HSE06": -185, "DD-r²SCAN": -189, "r²SCAN": -182}, "[1 0 -1], [0 1 -1]": {"HSE06": -171, "DD-r²SCAN": -175, "r²SCAN": -168}, "[0 1 1], [1 0 1]": {"HSE06": -215, "DD-r²SCAN": -218, "r²SCAN": -211}}}}], "levels": [{"transition": "(0/-1)", "above_the_valence_band_eV": {"HSE06": 2.15, "DD-r²SCAN": 2.52, "r²SCAN": 1.67}, "growth_of_its_distance_from_the_valence_band_meV_per_GPa": {"HSE06": 3, "DD-r²SCAN": 2, "r²SCAN": 3}, "growth_of_its_distance_from_the_conduction_band_meV_per_GPa": {"HSE06": 0, "DD-r²SCAN": 1, "r²SCAN": 1}}, {"transition": "(-1/-2)", "above_the_valence_band_eV": {"HSE06": 2.98, "DD-r²SCAN": 3.4, "r²SCAN": 2.44}, "growth_of_its_distance_from_the_valence_band_meV_per_GPa": {"HSE06": 6, "DD-r²SCAN": 6, "r²SCAN": 6}, "growth_of_its_distance_from_the_conduction_band_meV_per_GPa": {"HSE06": -3, "DD-r²SCAN": -2, "r²SCAN": -3}}], "agreement_of_the_methods": "Each of the defect's volumes and slopes has 3 methods. Of the 25 that aren't close to zero, they agree on every sign, and their range is a median 4% of the largest size. They agree on the order of the charges' volumes.", "series_in_HSE06": {"hydrostatic_pressure": {"volume_change_%": [-1.5, 0.0, 1.5], "pressure_GPa": [6.24, 0.0, -5.89], "band_gap_eV": [5.824, 5.805, 5.784], "charge_0": {"change_in_formation_energy_meV": [288, 0, -291], "mean_distance_from_Si_to_its_4_nearest_N_Å": [1.674, 1.68, 1.687], "mean_distance_from_an_empty_site_of_B_to_its_neighbours_Å": [1.664, 1.682, 1.699]}, "charge_-1": {"change_in_formation_energy_meV": [306, 0, -310], "mean_distance_from_Si_to_its_4_nearest_N_Å": [1.677, 1.684, 1.69], "mean_distance_from_an_empty_site_of_B_to_its_neighbours_Å": [1.667, 1.684, 1.701]}, "charge_-2": {"change_in_formation_energy_meV": [344, 0, -348], "mean_distance_from_Si_to_its_4_nearest_N_Å": [1.675, 1.682, 1.688], "mean_distance_from_an_empty_site_of_B_to_its_neighbours_Å": [1.674, 1.69, 1.706]}, "(0/-1)_above_the_valence_band_eV": [2.172, 2.154, 2.136], "(-1/-2)_above_the_valence_band_eV": [3.013, 2.975, 2.937]}, "biaxial_strain_on_(0 0 1)_unless_another_is_named": {"strain_%": [-2.0, -1.0, 0.0, 1.0, 2.0], "stress_GPa": [-20.32, -9.8, 0.0, 9.12, 17.6], "volume_change_per_unit_strain": 1.56, "band_gap_eV": [5.566, 5.687, 5.805, 5.522, 5.257], "rise_of_the_valence_top_beyond_its_mean_slope_meV": [110, 52, 0, 95, 186], "what_spin–orbit_coupling_would_add_to_that_rise_meV": [-1, -1, 0, -8, -7], "charge_0": {"plane": ["(1 0 0)", "(1 0 0)", null, "(0 0 1)", "(0 0 1)"], "change_in_formation_energy_meV": [374, 208, 0, -350, -722], "mean_distance_from_Si_to_its_4_nearest_N_Å": [1.672, 1.676, 1.68, 1.688, 1.696], "mean_distance_from_an_empty_site_of_B_to_its_neighbours_Å": [1.645, 1.664, 1.682, 1.7, 1.719]}, "charge_-1": {"plane": ["(1 0 0)", "(1 0 0)", null, "(0 0 1)", "(0 0 1)"], "change_in_formation_energy_meV": [368, 204, 0, -452, -923], "mean_distance_from_Si_to_its_4_nearest_N_Å": [1.676, 1.68, 1.684, 1.692, 1.699], "mean_distance_from_an_empty_site_of_B_to_its_neighbours_Å": [1.651, 1.668, 1.684, 1.702, 1.72]}, "charge_-2": {"plane": ["(0 0 1)", "(0 0 1)", null, "(0 1 0)", "(0 1 0)"], "change_in_formation_energy_meV": [351, 193, 0, -584, -1177], "mean_distance_from_Si_to_its_4_nearest_N_Å": [1.671, 1.676, 1.682, 1.689, 1.697], "mean_distance_from_an_empty_site_of_B_to_its_neighbours_Å": [1.661, 1.675, 1.69, 1.708, 1.726]}, "(0/-1)_above_the_valence_band_eV": [2.148, 2.15, 2.154, 2.052, 1.953], "(-1/-2)_above_the_valence_band_eV": [2.959, 2.965, 2.975, 2.843, 2.721]}, "uniaxial_stress_along_[1 1 0]_unless_another_is_named": {"strain_%": [-1.0, 0.0, 1.0], "stress_GPa": [-9.84, 0.0, 9.25], "volume_change_per_unit_strain": 0.79, "band_gap_eV": [5.718, 5.805, 5.655], "rise_of_the_valence_top_beyond_its_mean_slope_meV": [53, 0, 47], "what_spin–orbit_coupling_would_add_to_that_rise_meV": [-7, 0, -7], "charge_0": {"direction": ["[0 1 -1]", null, "[1 1 0]"], "change_in_formation_energy_meV": [101, 0, -190], "mean_distance_from_Si_to_its_4_nearest_N_Å": [1.679, 1.68, 1.684], "mean_distance_from_an_empty_site_of_B_to_its_neighbours_Å": [1.674, 1.682, 1.69]}, "charge_-1": {"direction": ["[0 1 1]", null, "[0 1 -1]"], "change_in_formation_energy_meV": [12, 0, -248], "mean_distance_from_Si_to_its_4_nearest_N_Å": [1.683, 1.684, 1.688], "mean_distance_from_an_empty_site_of_B_to_its_neighbours_Å": [1.676, 1.684, 1.692]}, "charge_-2": {"direction": ["[1 1 0]", null, "[0 1 1]"], "change_in_formation_energy_meV": [11, 0, -316], "mean_distance_from_Si_to_its_4_nearest_N_Å": [1.68, 1.682, 1.686], "mean_distance_from_an_empty_site_of_B_to_its_neighbours_Å": [1.684, 1.69, 1.699]}, "(0/-1)_above_the_valence_band_eV": [2.065, 2.154, 2.096], "(-1/-2)_above_the_valence_band_eV": [2.975, 2.975, 2.907]}}, "run_times": ["HSE06 relaxation and search for lower states of the perfect supercell, in the DFT code (256 atoms): 29 s on one H200.", "HSE06 relaxation and search for lower states, in the DFT code, 3 runs (255 atoms): 30 to 65 s each on one H100.", "HSE06 relaxations and searches for lower states under strain of the perfect supercell, in the DFT code, 2 runs (256 atoms): 44 to 46 s each on one H100.", "HSE06 relaxations and searches for lower states under strain of the perfect supercell, in the DFT code, 5 runs (256 atoms): 46 to 103 s each on one H200.", "HSE06 relaxations and searches for lower states under strain, in the DFT code, 3 runs (255 atoms): 174 to 207 s each on one H100.", "DD-r²SCAN relaxation and search for lower states of the perfect supercell, in the DFT code (256 atoms): 29 s on one H200.", "DD-r²SCAN relaxation and search for lower states, in the DFT code, 3 runs (255 atoms): 34 to 71 s each on one H100.", "r²SCAN relaxation and search for lower states of the perfect supercell, in the DFT code (256 atoms): 100 s on 8 vCPUs (AMD EPYC).", "r²SCAN relaxation and search for lower states, in the DFT code, 3 runs (255 atoms): 152 to 299 s each on 8 vCPUs (AMD EPYC, Intel Xeon)."]}